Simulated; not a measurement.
{"formula": "Gd2IrO6", "space_group": "P2_12_12_1", "property": "surface energy and band edges", "of": {"face": "(0 0 1)", "termination": "O, with O at 0.30 Å and O at 1.10 Å beneath it as cut"}, "method": {"name": "r²SCAN on a slab, with HSE06 for the band edges that are marked so", "program": "dft"}, "notes": ["The cut isn't flat, but goes round some atoms.", "The cut breaks 16.4 Gd–O (2.30 to 2.38 Å) bonds per nm², for the two new faces together.", "The slab is bare and stoichiometric. A learned potential (PET-OMat, with Tb for Gd) chose its cut and starting positions, from which r²SCAN relaxed it, with its middle held.", "The values leave out spin–orbit coupling.", "The remaining notes are on the crystal's structure and ground state.", "With spin–orbit coupling a gap in r²SCAN is usually too narrow, so it needn't be nearer the real one than the gap without.", "The magnetic orders were compared without spin–orbit coupling, which is strong on Ir, and can change which is lowest.", "r²SCAN can choose the wrong magnetic order, or give one to a crystal that really has none."], "caution": "Some of these results are doubtful; see the notes after them.", "structure": {"cell": {"a": 5.303, "b": 9.189, "c": 9.9}, "sites": [["Gd", "4a", 0.0232, 0.1022, 0.4652], ["Gd", "4a", 0.0379, 0.2183, 0.8689], ["Ir", "4a", 0.0447, 0.4962, 0.3534], ["O", "4a", 0.0703, 0.8477, 0.0232], ["O", "4a", 0.1597, 0.941, 0.2928], ["O", "4a", 0.1763, 0.6338, 0.8185], ["O", "4a", 0.1846, 0.6404, 0.2374], ["O", "4a", 0.2303, 0.1122, 0.0705], ["O", "4a", 0.2499, 0.589, 0.4956]], "relaxed_in": "r²SCAN", "starting_structure": "a guess, made by putting other elements into another crystal's structure, and relaxing or resizing it with learned potentials", "slab": {"atoms": 216, "thickness_A": 29.7, "surface_cell": {"a": 9.19, "b": 10.61, "gamma": 90.0}}}, "values": {"surface_energy_J_per_m2": null, "ionisation_energy_eV": null, "electron_affinity_eV": null}, "ground_state": {"method": "r²SCAN", "program": "dft", "energy_above_hull_meV_per_atom": 0, "magnetic_order": "antiferromagnetic"}, "notes_on_the_results": {"notes": ["The slab, or the cell that it's set against, may not have kept the crystal's state of spins and orbitals, since the slab has under a quarter of that cell's gap. So its figures are unreliable, and none is given as a value.", "The remaining notes are on the crystal's structure and ground state.", "The ground state's band edges weren't searched for again with spin–orbit coupling, so its gap with that may be too wide.", "Without a U, the gap in r²SCAN of a compound with moments on an open d shell can be several times too narrow."], "on_the_method": {"known_error": "None applies, since it gives no value."}}, "run_times": {"this_property": ["The learned potential PET-OMat, first guess at the structure, which DFT may not use (72 atoms): 13 s on 4 vCPUs (AMD EPYC).", "The learned potential PET-OMat, screening and relaxations of candidate slabs, 6 runs: from 9 s (at most 96 atoms) to 9.4 min (at most 200 atoms, 5 faces) on 16 vCPUs, summing to 22 min.", "r²SCAN relaxation in a fixed cell, 5 runs (144 atoms, 4 k-points, spin-polarised, cell with vacuum): from 4.8 min (8 steps) to 26 min (11 steps) on 16 vCPUs, summing to 66 min.", "r²SCAN relaxation in a fixed cell, 5 runs (216 atoms, spin-polarised, cell with vacuum): from 11 min (6 k-points, 7 steps) to 33 min (9 k-points, 8 steps) on 32 vCPUs (Intel Xeon), summing to 94 min.", "r²SCAN single point, 16 runs (spin-polarised): from 2.4 min (144 atoms, 4 k-points, cell with vacuum) to 18 min (216 atoms, 9 k-points, cell with vacuum) on 16 vCPUs, summing to 2.2 h.", "r²SCAN single point, 2 runs (216 atoms, 12 k-points, spin-polarised, cell with vacuum): 15 to 20 min each on 32 vCPUs (Intel Xeon).", "r²SCAN single point with band energies, 4 runs (spin-polarised): from 72 s (72 atoms, 8 k-points, bands at 1 k-point) to 54 min (216 atoms, 6 k-points, bands at 12 k-points, cell with vacuum) on 16 vCPUs (Intel Xeon), summing to 1.9 h.", "r²SCAN single point with band energies, 2 runs (216 atoms, 12 k-points, bands at 14 k-points, spin-polarised, cell with vacuum): 22 to 23 min each on 32 vCPUs (Intel Xeon).", "HSE06 single point with band energies (72 atoms, 4 k-points, bands at 3 k-points, spin-polarised): 3.5 min on 32 vCPUs (AMD EPYC).", "HSE06 single point, out of memory, 2 runs (144 atoms, 4 k-points, spin-polarised, cell with vacuum): 1.9 to 2.5 min each on 16 vCPUs (Intel Xeon).", "HSE06 single point, 3 runs (144 atoms, 4 k-points, spin-polarised, cell with vacuum): 17 to 20 min each on 32 vCPUs (Intel Xeon), summing to 54 min.", "Together these used 215 vCPU-hours.", "These runs were for 5 cuts of its faces together."]}}